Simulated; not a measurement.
{"formula": "Ag2PdF6", "space_group": "P-31m", "property": "electric field gradients and quadrupole couplings", "method": {"name": "r²SCAN", "program": "dft", "known_error": "In our tests on 74 crystals, 83 quadrupole couplings of various elements lay typically 10% from the measured ones, and within 25% four times in five, though small ones can be far off."}, "notes": ["The gradients are for atoms at rest. Vzz is the tensor's principal value of largest size.", "The remaining notes are on the crystal's structure and ground state.", "r²SCAN puts Cu's and Ag's filled d levels too high, so such a compound's gap is typically 1 to 2 eV too narrow, and can close."], "values": {"sites": {"Ag": {"Vzz_1e21_V_per_m2": -3.03, "asymmetry": 0.0, "Vzz_axis": "along c"}, "Pd": {"Vzz_1e21_V_per_m2": null}, "F": {"Vzz_1e21_V_per_m2": 21.0, "asymmetry": 0.25}}}, "structure": {"cell": {"a": 5.489, "c": 4.889}, "sites": [["Ag", "2c", "1/3", "2/3", 0], ["Pd", "1b", 0, 0, 0.5], ["F", "6k", 0.2909, 0, 0.2701]], "relaxed_in": "r²SCAN", "starting_structure": "a guess, made by putting other elements into another crystal's structure, and relaxing or resizing it with learned potentials"}, "ground_state": {"method": "r²SCAN", "program": "dft", "energy_above_hull_meV_per_atom": 0, "magnetic_order": "none"}, "notes_on_the_results": {"notes": ["In 10²¹ V/m², Vzz comes out as +0.5 (asymmetry 0.00) at Pd. That isn't given as a value, since it's what is left of large parts that cancel, on which our codes have disagreed.", "By Löwdin's projections, Ag's d orbitals hold 9.81 electrons, and dxy + dx²−y² − (dxz + dyz)/2 − dz² is −0.03, with z along the axis of Vzz. These counts move charge from anions to cations, so they compare only between sites with like neighbours, and to about 0.03 electron. A positive imbalance makes Vzz more positive, but uneven p orbitals, which aren't counted, often outweigh it.", "The remaining notes are on the crystal's structure and ground state.", "The crystal's relaxation began in space group P-3 with 9 atoms in the primitive cell, and ended within 0.03 Å of the higher symmetry of space group P-31m."]}, "run_times": {"this_property": ["r²SCAN single point with electric field gradients (9 atoms, 324 k-points): 8 s on 4 vCPUs (AMD EPYC).", "r²SCAN single point (9 atoms, 324 k-points): 12 s on 4 vCPUs (AMD EPYC).", "Together these used 80 vCPU-seconds."]}}